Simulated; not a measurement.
{"material": "amorphous Si₆₄Sc₂₇Sr₉ oxynitride with 32% N", "family": "silicate, aluminate and oxynitride glasses", "design": {"Al": 0, "Mg": 0, "Sr": 9, "La": 0, "Y": 0, "Sc": 27, "Ta": 0, "Ti": 0, "nitrogen": 32}, "nominal_atomic_percent": {"Si": 25.3, "Sc": 10.67, "Sr": 3.56, "O": 41.12, "N": 19.35}, "method": "One small cell of this glass, which a learned potential quenched from the melt. r²SCAN in the DFT code relaxed the atoms without spin, in a cell whose volume the potential had set, and HSE06 was run on the result. A gap lies between a cell's highest filled and lowest empty levels at Γ, so tail and defect states count. The formation energy is from the elements' crystals and O₂ and N₂ molecules, with no correction. The quench is many orders of magnitude faster than any real melt's, and the glass has no hydrogen or pores, so a deposited film may be denser or lighter. This composition may crystallise, unmix or lose nitrogen when it is really melted.", "check_against_measurements": "None of these values has been checked against measurements.", "atoms_in_the_cell": {"N": 16, "O": 33, "Sc": 8, "Si": 21, "Sr": 3}, "shows_crystalline_order": false, "formation_energy_ev_per_atom": -2.484, "r2scan_gap_ev": 3.54, "hse06_gap_ev": 4.678, "relaxation": {"converged": true, "steps": 10, "energy_change_ev": -0.191, "largest_force_left_ev_per_angstrom": 0.023}, "structure_from_the_learned_potential": {"cubic_cell_side_angstrom": 10.173, "positions_angstrom": {"N": [[4.312, 5.561, 1.052], [10.136, 9.305, 4.739], [5.513, 7.502, 3.188], [0.772, 5.73, 1.568], [1.233, 5.678, 9.06], [5.343, 3.693, 6.601], [3.717, 8.222, 1.295], [8.104, 2.453, 8.278], [8.851, 0.252, 2.355], [9.595, 2.109, 5.321], [1.579, 3.259, 7.527], [1.188, 7.956, 10.07], [3.896, 4.264, 9.078], [3.551, 1.703, 7.534], [3.758, 7.3, 8.844], [6.777, 4.521, 0.055]], "O": [[2.251, 2.605, 10.012], [8.696, 0.04, 6.884], [6.145, 0.945, 7.359], [4.337, 10.024, 3.336], [4.283, 3.114, 1.458], [3.294, 9.365, 5.665], [0.077, 1.465, 0.493], [5.375, 6.134, 5.445], [1.138, 0.606, 6.629], [8.773, 6.54, 9.946], [1.92, 1.954, 2.376], [2.261, 6.816, 3.85], [8.994, 7.943, 2.299], [4.912, 1.359, 5.195], [2.516, 4.437, 2.974], [5.631, 2.452, 9.625], [2.576, 5.629, 6.79], [0.251, 4.977, 4.148], [6.178, 7.232, 0.123], [6.81, 6.179, 8.0], [7.74, 7.119, 4.867], [7.729, 2.075, 0.788], [9.4, 3.05, 2.468], [2.383, 2.374, 4.979], [9.894, 5.141, 6.869], [1.299, 7.892, 7.328], [7.561, 9.914, 9.2], [2.438, 0.143, 0.436], [5.046, 4.166, 3.87], [1.216, 9.08, 2.409], [7.476, 4.313, 5.008], [5.989, 9.638, 1.405], [5.828, 8.942, 5.416]], "Sc": [[7.83, 9.159, 0.962], [4.149, 5.911, 3.16], [3.757, 2.58, 3.319], [8.702, 3.532, 6.463], [1.744, 8.256, 5.397], [2.483, 4.53, 0.753], [4.53, 5.62, 7.523], [0.613, 2.948, 3.895]], "Si": [[9.055, 1.731, 1.622], [6.216, 7.49, 4.724], [5.03, 3.964, 0.229], [4.943, 8.854, 2.34], [7.221, 2.905, 9.67], [4.599, 9.927, 4.96], [9.87, 0.507, 5.771], [2.073, 1.93, 6.52], [1.629, 1.488, 0.867], [5.896, 4.477, 5.239], [0.287, 6.474, 0.142], [4.461, 7.033, 0.217], [2.085, 8.812, 1.064], [5.067, 2.038, 6.727], [2.038, 7.276, 8.655], [1.23, 4.94, 7.45], [7.707, 0.806, 7.963], [9.805, 9.199, 3.036], [1.338, 5.635, 3.166], [7.154, 6.064, 9.566], [2.958, 2.986, 8.549]], "Sr": [[8.352, 5.53, 2.913], [8.801, 7.502, 6.944], [4.84, 0.017, 9.376]]}}, "structure_relaxed_by_dft": {"cubic_cell_side_angstrom": 10.173, "positions_angstrom": {"N": [[4.291, 5.538, 1.05], [10.143, 9.327, 4.73], [5.524, 7.472, 3.193], [0.759, 5.766, 1.581], [1.215, 5.689, 9.077], [5.34, 3.677, 6.596], [3.714, 8.208, 1.275], [8.085, 2.464, 8.253], [8.899, 0.314, 2.369], [9.6, 2.122, 5.329], [1.572, 3.219, 7.578], [1.173, 7.974, 10.059], [3.88, 4.254, 9.091], [3.556, 1.69, 7.535], [3.725, 7.246, 8.829], [6.763, 4.516, 0.024]], "O": [[2.293, 2.599, 10.05], [8.7, 0.037, 6.879], [6.151, 0.927, 7.343], [4.359, 9.971, 3.342], [4.352, 3.071, 1.493], [3.339, 9.333, 5.676], [0.102, 1.495, 0.497], [5.393, 6.13, 5.47], [1.15, 0.588, 6.617], [8.762, 6.541, 9.975], [1.918, 1.926, 2.402], [2.24, 6.833, 3.872], [8.973, 7.994, 2.297], [4.901, 1.345, 5.193], [2.5, 4.472, 2.926], [5.624, 2.44, 9.632], [2.549, 5.557, 6.803], [0.251, 4.996, 4.156], [6.128, 7.195, 0.083], [6.91, 6.183, 7.983], [7.759, 7.127, 4.852], [7.744, 2.066, 0.765], [9.426, 3.123, 2.429], [2.377, 2.413, 4.999], [9.888, 5.107, 6.902], [1.283, 7.84, 7.302], [7.56, 9.934, 9.197], [2.454, 0.139, 0.438], [5.036, 4.19, 3.872], [1.211, 9.084, 2.397], [7.465, 4.332, 4.995], [5.998, 9.613, 1.399], [5.867, 8.932, 5.4]], "Sc": [[7.885, 9.271, 1.006], [4.141, 5.909, 3.146], [3.725, 2.627, 3.302], [8.668, 3.542, 6.461], [1.742, 8.309, 5.398], [2.425, 4.591, 0.714], [4.432, 5.578, 7.494], [0.594, 2.965, 3.902]], "Si": [[9.081, 1.789, 1.611], [6.231, 7.47, 4.731], [5.028, 3.952, 0.242], [4.954, 8.816, 2.332], [7.209, 2.895, 9.648], [4.629, 9.907, 4.959], [9.871, 0.519, 5.777], [2.072, 1.932, 6.524], [1.652, 1.485, 0.875], [5.893, 4.48, 5.244], [0.256, 6.499, 0.159], [4.439, 7.008, 0.199], [2.081, 8.815, 1.061], [5.066, 2.026, 6.724], [2.007, 7.271, 8.655], [1.206, 4.889, 7.494], [7.722, 0.812, 7.958], [9.812, 9.223, 3.032], [1.332, 5.654, 3.176], [7.159, 6.067, 9.555], [2.955, 2.953, 8.565]], "Sr": [[8.347, 5.532, 2.924], [8.806, 7.479, 6.943], [4.888, 0.023, 9.386]]}}, "run_times": ["a learned potential's quench at 7 K/ps in LAMMPS, 4 melts to a run, 4 runs (399 to 400 atoms): 4,029 to 4,120 s each on 4 vCPUs (AMD EPYC).", "a learned potential's quench of 6 small cells in LAMMPS (81 atoms): 206 s on 4 vCPUs (AMD EPYC).", "r²SCAN relaxation, 6 runs (78 to 81 atoms): 35 to 63 s each on 16 vCPUs (Intel Xeon).", "r²SCAN single point, 6 runs (78 to 81 atoms): 7 to 12 s each on 16 vCPUs (Intel Xeon).", "HSE06 single point, 6 runs (78 to 81 atoms): 19 to 36 s each on 16 vCPUs (Intel Xeon)."]}